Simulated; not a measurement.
{"formula": "Ti2SbSe2", "space_group": "R-3m", "property": "magnetic ground state among collinear orders", "method": {"name": "r²SCAN+rVV10", "program": "dft", "known_error": "On metals with no moment on V to Ni or in an f shell in our tests, it told rightly whether a magnet has a net moment or is an antiferromagnet in 4 of 7, gave moments to 7 of 18 that have no magnetic order, and made weak magnets' moments several times too large. Its competing phases and elements may have used any of our builds. Put on one zero, their energies agreed within 0.13 meV per atom in nine of ten, but about one magnetic run in fifty ended in another state."}, "notes": ["The moments are spins alone, and a site's is that within a sphere whose radius is about 0.4 of its atom's shortest bond.", "The values with spin–orbit coupling rest on a further run, with no atom moved and the spins started along c. All the others leave it out.", "r²SCAN+rVV10 can give a metal moments that are too large, or that the real one lacks, and can choose the wrong order."], "caution": "Some of these results are doubtful; see the notes after them.", "values": {"magnetic_order": "antiferromagnetic", "kind_of_order_is_decided_in_this_method": false, "net_moment_μB_per_formula_unit": 0.0, "site_moments_μB": {"Ti": [0.49, -0.49], "Sb": [0.06, -0.06], "Se": [0.03, -0.03]}, "with_spin_orbit": {"sizes_of_spin_moments_μB": {"Ti": 0.51}}, "without_it_on_the_same_k_points": {"sizes_of_spin_moments_μB": {"Ti": 0.5}}, "list_of_orders": [{"order": "the ground state's order (spins opposed in none of the Ti–Ti pairs at 3.66 Å, none at 4.39 Å and all at 5.79 Å)", "energy_meV_per_magnetic_atom": -0.7}, {"order": "parallel spins", "energy_meV_per_magnetic_atom": 0}, {"order": "spins opposed in none of the Ti–Ti pairs at 3.66 Å, all at 4.39 Å and none at 5.79 Å", "energy_meV_per_magnetic_atom": 2.5}, {"order": "spins opposed in none of the Ti–Ti pairs at 3.66 Å, all at 4.39 Å and all at 5.79 Å", "energy_meV_per_magnetic_atom": 3.8}]}, "structure": {"cell": {"a": 3.658, "c": 28.868}, "sites": [["Ti", "6c", 0, 0, 0.3996], ["Sb", "3a", 0, 0, 0], ["Se", "6c", 0, 0, 0.2195]], "relaxed_in": "r²SCAN+rVV10", "starting_structure": "a guess, made by putting other elements into a structure that a learned potential had relaxed, and scaling its cell"}, "ground_state": {"method": "r²SCAN+rVV10", "program": "dft", "energy_above_hull_meV_per_atom": 153}, "notes_on_the_results": {"notes": ["By their coarse meshes of k-points, the list's energies can be several meV off.", "The crystal's relaxation moved far from the starting structure.", "The magnetic order is undecided, since the lowest states are too close to rank with confidence. One of them has a net moment of 1.1 μB per formula unit, and the values are for another. Spins are parallel out to 5.70 Å, and opposed in all of the Ti–Ti pairs at 5.80 Å and in none at 6.34 Å. The spins form (001) layers 3.8 to 5.8 Å apart, two up and two down.", "This is the lowest state found from 15 collinear starts. The list's distances and energies, per Ti, are from rougher runs with fewer k-points, on the structure relaxed from parallel spins. With the two compared states relaxed and with the full k-points, this state lies 1.1 meV per Ti below parallel spins. The list leaves out further states, from +19.7 up."]}}